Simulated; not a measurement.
{"material": "R-3m CdCN₂(01-12) on I-42m Zr₃GeO₈(001)", "family": "junctions of semiconductors and insulators", "design": {"substrate": "Zr3GeO8", "film": "CdCN2", "fit": 1}, "method": "One abrupt interface between two stoichiometric slabs in vacuum, at 0 K, with the film strained to the substrate. Indices are on the axes of each space group's standard setting. Each crystal was relaxed beforehand in r²SCAN+rVV10 in VASP. The learned potential PET-MAD ranked its faces and endings, and with D3 chose the arrangement, and but for magnetic metals and some other magnets set the film's thinning and inner displacements and each slab's far face, which DFT holds as they are. r²SCAN+rVV10 in our DFT code (PAW, 480 eV, dipole correction) relaxed up to 6 Å on each side of the interface, and the same atoms of each slab alone, for up to three pairs of endings. The values are those of the pair with the highest work of separation less the cost of its two cuts, which is the potential's less what the bare slabs gain in DFT. Band edges are those of the unstrained bulk crystals in HSE06, plus any spin–orbit shift from r²SCAN in VASP, lined up by the atoms' potentials in each slab's middle, and followed to the interface along any field there.", "check_against_measurements": {"summary": "The valence offsets were compared with published measurements on 103 pairs, whatever face was measured, and the conduction offsets on 40, many of them derived from measured gaps. They were 0.91 and 0.93 eV off (root mean square). Half of the valence offsets were within 0.38 eV, but 19 missed by over 1 eV, and the worst by 3.9 eV. Sorted afterwards, those with a face that is said to be made neutral by a partly filled plane, or with a warning of a field, did no better than predicting no change, and those with a gap of over 6 eV were about 1.2 eV off. The work and the dipole are unchecked. About a fifth of the library was added after this comparison: most of its magnets, ordered alloys and semimetals, every crystal of over 24 atoms, and those with Pr, Nd or a noble gas.", "properties": {"valence offset": {"bar": "missed, with a mean error in a change of 0.92 eV, against a bar of 0.35 and 1.76 for predicting no change", "least_change_taken_as_resolved": "0.95 eV"}, "conduction offset": {"bar": "missed, with a mean error in a change of 0.70 eV, against a bar of 0.35 and 1.42 for predicting no change", "least_change_taken_as_resolved": "0.95 eV"}}}, "known_limit": "Our DFT code often warns that a k-mesh, which is shifted off Γ, lacks the crystal's symmetry. For 107 bulk crystals with that warning, the HSE06 gaps were within 0.1 eV of VASP's. Its effect on the slabs is untested.", "warnings": ["Nothing tests how far the two crystals would react in time, or whether this interface could be grown. Other faces, endings or oxygen contents can give very different values."], "substrate": {"formula": "Zr3GeO8", "space_group": "I-42m", "lattice_lengths_A": [5.009, 5.009, 10.454], "face": "(001)", "cells_in_the_ending": 1, "outer_planes_before_relaxing": "O₂, Zr₂ at 1.0 Å, O₂ at 1.9 Å, O₂ at 2.6 Å", "on_the_relaxed_bare_face": "each element's outermost atom lies at a depth of 0.0 Å for O, 0.9 Å for Zr and 3.6 Å for Ge", "hse06_gap_eV": 5.72, "r2scan_rvv10_gap_without_spin_orbit_coupling_eV": 4.58, "spin_orbit_coupling_included": true, "bare_ionisation_energy_eV": 8.78, "bare_electron_affinity_eV": 3.07}, "film": {"formula": "CdCN2", "space_group": "R-3m", "lattice_lengths_A": [3.533, 3.533, 14.586], "face": "(01-12)", "cells_in_the_ending": 1, "outer_planes_before_relaxing": "N, CdC at 0.5 Å, N at 1.0 Å, N at 2.8 Å", "on_the_relaxed_bare_face": "each element's outermost atom lies at a depth of 0.0 Å for N, 0.3 Å for C and 0.4 Å for Cd", "note": "The lattice lengths are the unstrained crystal's, and the bare levels the strained film's.", "hse06_gap_eV": 3.6, "r2scan_rvv10_gap_without_spin_orbit_coupling_eV": 2.73, "spin_orbit_coupling_included": true, "bare_ionisation_energy_eV": 5.67, "bare_electron_affinity_eV": 2.07}, "fit": "4 cells of CdCN₂(01-12) on 3 of Zr₃GeO₈(001), with [2-1-10] along [110], in 75.3 Å² and 256 atoms; the film is strained by +0.8% and +0.2% in the plane and +0.1% along its normal", "values": {"valence_offset_eV": 2.13, "conduction_offset_eV": 0.01, "work_of_separation_J_per_m2": 0.94, "shortest_distance_across_A": 2.17, "interface_dipole_eV": -0.99, "alignment": "between types I and II, as the two conduction edges are nearly level"}, "standard_errors": {}, "definitions": {"valence_offset_eV": "The film's valence edge less the substrate's.", "conduction_offset_eV": "The film's conduction edge less the substrate's.", "work_of_separation_J_per_m2": "The energy to part the interface into two relaxed slabs, with the film still strained.", "shortest_distance_across_A": "The shortest distance between an atom of the substrate and one of the film.", "interface_dipole_eV": "How far joining raises the film's levels against the substrate's, from where a common vacuum level puts them."}, "search": ["the learned potential PET-MAD, with D3's dispersion, relaxed 32 placings of 2 pairs of endings, and has a work of separation of 0.89 J/m² for this one", "Zr₃GeO₈ ends, before relaxing and in one cell of its face, in O₂, Zr₂ at 1.0 Å, O₂ at 1.9 Å, O₂ at 2.6 Å", "CdCN₂ ends, before relaxing and in one cell of its face, in N, CdC at 0.5 Å, N at 1.0 Å, N at 2.8 Å"], "other_endings": ["in the same DFT with Zr₃GeO₈ ending in O₂, ZrGe at 0.9 Å, O₂ at 1.9 Å, O₂ at 2.6 Å, which ranks 0.17 J/m² behind: valence offset +2.13 eV, conduction offset +0.02 eV, dipole −0.85 eV and work of separation 0.78 J/m², with a bare ionisation energy of 8.66 eV for Zr₃GeO₈ and Cd–O nearest across (its joined cell's furthest atom, of N, moved 0.86 Å)"], "bonding": "shortest distance across 2.17 Å (Cd–O, the film's atom first); contacts within 1.17 times their covalent radii and 0.7 Å of both atoms' shortest: Cd–O 5.3 per nm² at 2.17–2.34 Å, N–Zr 4.0 per nm² at 2.40–2.82 Å", "structure": {"cell_A": [[5.009, 5.009, 0.0], [-10.018, 5.009, 0.0], [0.0, 0.0, 53.76]], "symbols": "O O Zr Ge O O O O Zr Zr O O O O Zr Ge O O O O Zr Zr O O O O Zr Ge O O O O Zr Zr O O O O Zr Ge O O O O Zr Zr O O O O Zr Ge O O O O Zr Zr O O O O Zr Ge O O O O Zr Zr O O O O Zr Ge O O O O Zr Zr O O O O Zr Ge O O O O Zr Zr O O O O Zr Ge O O O O Zr Zr O O O O Zr Ge O O O O Zr Zr O O O O Zr Ge O O O O Zr Zr O O O O Zr Ge O O O O Zr Zr O O N Cd C N N Cd C N N Cd C N N Cd C N N Cd C N N Cd C N N Cd C N N Cd C N N Cd C N N Cd C N N Cd C N N Cd C N N Cd C N N Cd C N N Cd C N N Cd C N N Cd C N N Cd C N N Cd C N N Cd C N N Cd C N N Cd C N N Cd C N N Cd C N N Cd C N N Cd C N N Cd C N N Cd C N", "substrate_atoms": 144, "positions_from_the_learned_potential_A": [[-6.36, 3.67, 7.18], [-3.68, 6.35, 7.18], [-5.01, 5.01, 8.12], [-2.51, 7.51, 7.89], [-1.43, 6.43, 8.85], [-3.59, 8.59, 8.85], [-4.05, 5.97, 9.78], [-5.98, 4.04, 9.78], [-5.01, 7.52, 10.67], [-2.51, 5.01, 10.67], [-1.53, 6.54, 11.6], [-3.48, 8.49, 11.6], [-3.94, 6.08, 12.37], [-6.08, 3.94, 12.37], [-2.5, 7.51, 13.3], [-5.01, 5.01, 13.3], [-3.94, 8.95, 14.24], [-1.07, 6.08, 14.24], [-6.53, 3.49, 14.97], [-3.49, 6.53, 14.97], [-2.5, 5.01, 15.92], [-5.01, 7.51, 15.92], [-4.02, 9.03, 16.87], [-0.99, 5.99, 16.87], [-6.44, 3.57, 17.59], [-3.57, 6.44, 17.59], [-5.01, 5.01, 18.53], [-2.5, 7.51, 18.53], [-1.44, 6.44, 19.47], [-3.57, 8.58, 19.47], [-4.02, 5.99, 20.19], [-5.99, 4.02, 20.19], [-5.01, 7.51, 21.14], [-2.5, 5.01, 21.14], [-1.49, 6.51, 22.13], [-3.48, 8.49, 22.1], [-3.92, 6.06, 22.81], [-6.08, 3.94, 22.81], [-2.5, 7.51, 23.77], [-5.0, 5.0, 23.74], [-3.93, 8.96, 24.65], [-1.04, 6.06, 24.75], [-6.49, 3.54, 25.4], [-3.51, 6.48, 25.39], [-2.43, 5.09, 26.42], [-5.08, 7.36, 26.35], [-3.83, 8.64, 27.29], [-1.46, 6.63, 27.3], [3.66, 3.67, 7.18], [1.33, 1.34, 7.18], [5.0, 5.01, 8.12], [2.5, 2.51, 7.89], [-6.44, 6.43, 8.85], [1.42, 3.58, 8.85], [0.96, 0.97, 9.78], [4.04, 4.04, 9.78], [-0.0, 2.51, 10.67], [-7.52, 5.01, 10.67], [-6.54, 6.54, 11.6], [1.53, 3.48, 11.6], [1.07, 1.07, 12.37], [-6.08, 8.95, 12.37], [2.5, 2.5, 13.3], [0.0, 0.0, 13.3], [1.07, 3.94, 14.24], [-6.08, 6.08, 14.24], [3.49, 3.49, 14.97], [1.52, 1.52, 14.97], [-7.51, 5.01, 15.92], [-0.0, 2.5, 15.92], [0.99, 4.02, 16.87], [-5.99, 5.99, 16.87], [3.57, 3.57, 17.59], [1.44, 1.44, 17.59], [0.0, 0.0, 18.53], [2.5, 2.5, 18.53], [-6.44, 6.44, 19.47], [1.44, 3.57, 19.47], [0.99, 0.99, 20.19], [4.02, 4.02, 20.19], [-0.0, 2.5, 21.14], [-7.51, 5.01, 21.14], [-6.55, 6.55, 22.08], [1.51, 3.5, 22.11], [1.07, 1.09, 22.84], [3.93, 3.94, 22.84], [-7.51, 7.5, 23.75], [5.01, 5.01, 23.74], [1.07, 3.95, 24.72], [-6.06, 6.12, 24.61], [-6.52, 8.49, 25.48], [-8.52, 6.5, 25.46], [-7.62, 4.9, 26.37], [0.02, 2.49, 26.32], [1.23, 3.78, 27.37], [-6.23, 6.04, 27.27], [-1.35, 3.67, 7.18], [1.33, 6.35, 7.18], [-0.01, 5.01, 8.12], [-2.51, 2.51, 7.89], [-1.43, 1.42, 8.85], [-3.59, 3.58, 8.85], [0.96, 5.97, 9.78], [-0.97, 4.04, 9.78], [-5.01, 2.51, 10.67], [2.5, 5.01, 10.67], [-1.53, 1.53, 11.6], [-3.48, 3.48, 11.6], [1.07, 6.08, 12.37], [-1.07, 3.94, 12.37], [-2.5, 2.5, 13.3], [-0.0, 5.01, 13.3], [-3.94, 3.94, 14.24], [-1.07, 1.07, 14.24], [-1.52, 3.49, 14.97], [1.52, 6.53, 14.97], [2.5, 5.01, 15.92], [0.0, 7.51, 15.92], [-4.02, 4.02, 16.87], [-0.99, 0.99, 16.87], [-1.44, 3.57, 17.59], [1.44, 6.44, 17.59], [-0.0, 5.01, 18.53], [-2.5, 2.5, 18.53], [-1.44, 1.44, 19.47], [-3.57, 3.57, 19.47], [0.99, 5.99, 20.19], [-0.99, 4.02, 20.19], [0.0, 7.51, 21.14], [2.5, 5.01, 21.14], [-1.52, 1.52, 22.1], [-3.47, 3.47, 22.08], [1.09, 6.08, 22.88], [-1.07, 3.92, 22.88], [-2.51, 2.51, 23.77], [-0.0, 5.01, 23.77], [-3.94, 3.88, 24.63], [-1.08, 1.06, 24.69], [-1.52, 3.5, 25.55], [1.53, 6.53, 25.55], [2.52, 5.0, 26.33], [-4.95, 2.62, 26.4], [-4.13, 4.3, 27.18], [-1.05, 1.06, 27.34], [0.73, 6.82, 46.58], [-2.03, 2.07, 46.19], [-5.11, 2.64, 46.28], [2.81, 4.74, 45.96], [0.39, 4.67, 43.85], [2.7, 4.85, 43.52], [-2.94, 2.97, 43.44], [-3.76, 3.79, 43.03], [2.49, 5.11, 41.2], [-3.98, 3.98, 40.69], [1.66, 5.85, 40.69], [0.83, 6.59, 40.17], [-1.67, 6.77, 38.38], [0.62, 6.89, 37.86], [-1.25, 1.25, 37.86], [-2.08, 1.99, 37.34], [0.42, 7.18, 35.55], [-2.29, 2.29, 35.04], [-5.42, 2.91, 35.04], [2.52, 4.9, 34.52], [-0.03, 5.0, 32.73], [2.3, 5.18, 32.21], [-3.32, 3.29, 32.23], [-4.11, 4.08, 31.72], [2.11, 5.39, 29.93], [-4.3, 4.3, 29.41], [1.44, 6.21, 29.3], [0.79, 7.01, 28.64], [-5.53, 8.07, 46.58], [-3.28, 8.33, 46.19], [3.66, 3.9, 46.28], [-3.45, 6.0, 45.96], [-5.87, 5.92, 43.85], [-3.56, 6.1, 43.52], [-4.19, 9.23, 43.44], [-0.0, 0.03, 43.03], [-3.77, 6.36, 41.2], [-0.22, 0.22, 40.69], [-4.6, 7.1, 40.69], [-5.43, 7.84, 40.17], [2.08, 3.01, 38.38], [-5.64, 8.14, 37.86], [-2.5, 7.51, 37.86], [-3.33, 8.25, 37.34], [-5.84, 8.43, 35.55], [-3.54, 8.55, 35.04], [3.35, 4.16, 35.04], [-3.74, 6.15, 34.52], [-6.27, 6.24, 32.71], [-3.94, 6.42, 32.2], [-4.57, 9.54, 32.29], [-0.38, 0.33, 31.87], [-4.13, 6.59, 29.88], [-0.52, 0.45, 29.5], [-5.0, 7.41, 29.55], [-5.85, 8.21, 29.21], [-1.77, 4.32, 46.58], [0.48, 4.57, 46.19], [-2.6, 5.15, 46.28], [0.3, 2.24, 45.96], [-2.12, 2.16, 43.85], [0.2, 2.34, 43.52], [-0.43, 5.48, 43.44], [-1.25, 6.29, 43.03], [-0.01, 2.6, 41.2], [-1.47, 6.48, 40.69], [-0.84, 3.35, 40.69], [-1.67, 4.08, 40.17], [-4.18, 4.26, 38.38], [-1.88, 4.39, 37.86], [1.25, 3.75, 37.86], [0.42, 4.49, 37.34], [-2.08, 4.67, 35.55], [0.22, 4.8, 35.04], [-2.91, 5.42, 35.04], [0.01, 2.4, 34.52], [-2.53, 2.5, 32.73], [-0.21, 2.67, 32.21], [-0.81, 5.79, 32.21], [-1.6, 6.59, 31.71], [-0.43, 2.87, 29.94], [-1.83, 6.82, 29.43], [-1.16, 3.64, 29.33], [-1.89, 4.39, 28.7], [-8.03, 5.57, 46.58], [-5.78, 5.83, 46.19], [1.15, 1.39, 46.28], [-5.96, 3.49, 45.96], [-3.37, 8.42, 43.85], [-6.06, 3.59, 43.52], [-6.69, 6.73, 43.44], [2.5, 2.53, 43.03], [-6.27, 3.86, 41.2], [2.29, 2.73, 40.69], [-7.1, 4.6, 40.69], [-7.93, 5.34, 40.17], [-0.42, 0.51, 38.38], [-8.14, 5.64, 37.86], [-5.01, 5.01, 37.86], [-5.84, 5.75, 37.34], [-8.34, 5.93, 35.55], [-6.05, 6.05, 35.04], [0.84, 1.66, 35.04], [-6.25, 3.65, 34.52], [-3.75, 8.73, 32.71], [-6.44, 3.92, 32.2], [-7.09, 7.05, 32.29], [2.11, 2.85, 31.87], [-6.62, 4.1, 29.87], [1.92, 3.02, 29.49], [-7.47, 4.93, 29.53], [-8.3, 5.75, 29.17]], "relaxed_positions_A": [[-6.36, 3.67, 7.18], [-3.68, 6.35, 7.18], [-5.01, 5.01, 8.12], [-2.51, 7.51, 7.89], [-1.43, 6.43, 8.85], [-3.59, 8.59, 8.85], [-4.05, 5.97, 9.78], [-5.98, 4.04, 9.78], [-5.01, 7.52, 10.67], [-2.51, 5.01, 10.67], [-1.53, 6.54, 11.6], [-3.48, 8.49, 11.6], [-3.94, 6.08, 12.37], [-6.08, 3.94, 12.37], [-2.5, 7.51, 13.3], [-5.01, 5.01, 13.3], [-3.94, 8.95, 14.24], [-1.07, 6.08, 14.24], [-6.53, 3.49, 14.97], [-3.49, 6.53, 14.97], [-2.5, 5.01, 15.92], [-5.01, 7.51, 15.92], [-4.02, 9.03, 16.87], [-0.99, 5.99, 16.87], [-6.44, 3.57, 17.59], [-3.57, 6.44, 17.59], [-5.01, 5.01, 18.53], [-2.5, 7.51, 18.53], [-1.44, 6.44, 19.47], [-3.57, 8.58, 19.47], [-4.02, 5.99, 20.19], [-5.99, 4.02, 20.19], [-5.01, 7.51, 21.14], [-2.5, 5.01, 21.14], [-1.49, 6.51, 22.12], [-3.49, 8.5, 22.1], [-3.92, 6.05, 22.79], [-6.08, 3.95, 22.79], [-2.5, 7.52, 23.78], [-5.0, 5.0, 23.74], [-3.95, 8.96, 24.66], [-1.03, 6.07, 24.75], [-6.49, 3.56, 25.39], [-3.51, 6.46, 25.37], [-2.41, 5.11, 26.42], [-5.07, 7.36, 26.35], [-3.76, 8.55, 27.28], [-1.47, 6.65, 27.28], [3.66, 3.67, 7.18], [1.33, 1.34, 7.18], [5.0, 5.01, 8.12], [2.5, 2.51, 7.89], [-6.44, 6.43, 8.85], [1.42, 3.58, 8.85], [0.96, 0.97, 9.78], [4.04, 4.04, 9.78], [-0.0, 2.51, 10.67], [-7.52, 5.01, 10.67], [-6.54, 6.54, 11.6], [1.53, 3.48, 11.6], [1.07, 1.07, 12.37], [-6.08, 8.95, 12.37], [2.5, 2.5, 13.3], [0.0, 0.0, 13.3], [1.07, 3.94, 14.24], [-6.08, 6.08, 14.24], [3.49, 3.49, 14.97], [1.52, 1.52, 14.97], [-7.51, 5.01, 15.92], [0.0, 2.5, 15.92], [0.99, 4.02, 16.87], [-5.99, 5.99, 16.87], [3.57, 3.57, 17.59], [1.44, 1.44, 17.59], [0.0, 0.0, 18.53], [2.5, 2.5, 18.53], [-6.44, 6.44, 19.47], [1.44, 3.57, 19.47], [0.99, 0.99, 20.19], [4.02, 4.02, 20.19], [0.0, 2.5, 21.14], [-7.51, 5.01, 21.14], [-6.56, 6.56, 22.06], [1.5, 3.51, 22.1], [1.07, 1.09, 22.84], [3.92, 3.94, 22.84], [-7.51, 7.5, 23.76], [5.0, 5.01, 23.75], [1.06, 3.94, 24.71], [-6.05, 6.14, 24.59], [-6.53, 8.5, 25.5], [-8.52, 6.5, 25.48], [-7.63, 4.9, 26.4], [0.01, 2.49, 26.34], [1.21, 3.78, 27.36], [-6.17, 5.98, 27.23], [-1.35, 3.67, 7.18], [1.33, 6.35, 7.18], [-0.01, 5.01, 8.12], [-2.51, 2.51, 7.89], [-1.43, 1.42, 8.85], [-3.59, 3.58, 8.85], [0.96, 5.97, 9.78], [-0.97, 4.04, 9.78], [-5.01, 2.51, 10.67], [2.5, 5.01, 10.67], [-1.53, 1.53, 11.6], [-3.48, 3.48, 11.6], [1.07, 6.08, 12.37], [-1.07, 3.94, 12.37], [-2.5, 2.5, 13.3], [0.0, 5.01, 13.3], [-3.94, 3.94, 14.24], [-1.07, 1.07, 14.24], [-1.52, 3.49, 14.97], [1.52, 6.53, 14.97], [2.5, 5.01, 15.92], [0.0, 7.51, 15.92], [-4.02, 4.02, 16.87], [-0.99, 0.99, 16.87], [-1.44, 3.57, 17.59], [1.44, 6.44, 17.59], [0.0, 5.01, 18.53], [-2.5, 2.5, 18.53], [-1.44, 1.44, 19.47], [-3.57, 3.57, 19.47], [0.99, 5.99, 20.19], [-0.99, 4.02, 20.19], [0.0, 7.51, 21.14], [2.5, 5.01, 21.14], [-1.51, 1.52, 22.09], [-3.46, 3.46, 22.06], [1.09, 6.08, 22.87], [-1.08, 3.93, 22.87], [-2.51, 2.51, 23.77], [0.0, 5.01, 23.77], [-3.95, 3.86, 24.6], [-1.08, 1.07, 24.68], [-1.52, 3.5, 25.55], [1.54, 6.53, 25.54], [2.51, 5.0, 26.36], [-4.94, 2.63, 26.39], [-4.12, 4.31, 27.15], [-1.05, 1.05, 27.33], [0.75, 6.81, 46.54], [-2.02, 2.06, 46.16], [-5.1, 2.63, 46.24], [2.82, 4.73, 45.92], [0.4, 4.66, 43.82], [2.71, 4.84, 43.49], [-2.92, 2.96, 43.41], [-3.75, 3.78, 43.0], [2.5, 5.1, 41.17], [-3.96, 3.97, 40.65], [1.67, 5.84, 40.65], [0.84, 6.58, 40.13], [-1.66, 6.76, 38.34], [0.64, 6.88, 37.83], [-1.24, 1.24, 37.83], [-2.07, 1.98, 37.31], [0.43, 7.17, 35.52], [-2.28, 2.28, 35.0], [-5.4, 2.9, 35.0], [2.53, 4.89, 34.48], [-0.03, 5.0, 32.68], [2.3, 5.17, 32.19], [-3.32, 3.28, 32.17], [-4.11, 4.07, 31.65], [2.11, 5.39, 29.9], [-4.33, 4.33, 29.37], [1.45, 6.21, 29.25], [0.82, 7.01, 28.57], [-5.51, 8.06, 46.54], [-3.27, 8.32, 46.16], [3.67, 3.89, 46.24], [-3.44, 5.98, 45.92], [-5.86, 5.91, 43.82], [-3.55, 6.09, 43.49], [-4.17, 9.22, 43.41], [0.01, 0.02, 43.0], [-3.76, 6.35, 41.17], [-0.21, 0.21, 40.65], [-4.59, 7.09, 40.65], [-5.42, 7.83, 40.13], [2.1, 3.0, 38.34], [-5.62, 8.13, 37.83], [-2.49, 7.5, 37.83], [-3.32, 8.24, 37.31], [-5.83, 8.42, 35.52], [-3.53, 8.54, 35.0], [3.36, 4.15, 35.0], [-3.73, 6.14, 34.48], [-6.26, 6.23, 32.67], [-3.94, 6.41, 32.17], [-4.56, 9.53, 32.24], [-0.37, 0.32, 31.81], [-4.17, 6.62, 29.83], [-0.54, 0.46, 29.48], [-5.04, 7.42, 29.46], [-5.88, 8.21, 29.06], [-1.76, 4.31, 46.54], [0.49, 4.56, 46.16], [-2.59, 5.14, 46.24], [0.32, 2.23, 45.92], [-2.1, 2.15, 43.82], [0.21, 2.33, 43.49], [-0.42, 5.47, 43.41], [-1.24, 6.28, 43.0], [0.0, 2.59, 41.17], [-1.46, 6.47, 40.65], [-0.83, 3.34, 40.65], [-1.66, 4.07, 40.13], [-4.16, 4.25, 38.34], [-1.87, 4.38, 37.83], [1.27, 3.74, 37.83], [0.43, 4.48, 37.31], [-2.07, 4.66, 35.52], [0.23, 4.79, 35.0], [-2.9, 5.41, 35.0], [0.03, 2.39, 34.48], [-2.53, 2.49, 32.68], [-0.21, 2.66, 32.19], [-0.81, 5.79, 32.15], [-1.59, 6.58, 31.64], [-0.43, 2.86, 29.9], [-1.88, 6.85, 29.4], [-1.16, 3.64, 29.29], [-1.88, 4.4, 28.66], [-8.02, 5.56, 46.54], [-5.77, 5.82, 46.16], [1.16, 1.38, 46.24], [-5.95, 3.48, 45.92], [-3.36, 8.41, 43.82], [-6.05, 3.58, 43.49], [-6.68, 6.72, 43.41], [2.52, 2.52, 43.0], [-6.26, 3.85, 41.17], [2.3, 2.72, 40.65], [-7.09, 4.59, 40.65], [-7.92, 5.33, 40.13], [-0.41, 0.5, 38.34], [-8.13, 5.63, 37.83], [-5.0, 5.0, 37.83], [-5.83, 5.74, 37.31], [-8.33, 5.92, 35.52], [-6.03, 6.04, 35.0], [0.86, 1.65, 35.0], [-6.24, 3.64, 34.48], [-3.74, 8.72, 32.67], [-6.44, 3.92, 32.17], [-7.08, 7.04, 32.24], [2.12, 2.83, 31.81], [-6.66, 4.14, 29.82], [1.9, 3.03, 29.47], [-7.5, 4.96, 29.43], [-8.32, 5.75, 28.99]], "largest_force_eV_per_A": 0.062}, "run_times": ["structure search with the learned potential PET-MAD and D3 (256 atoms): 1,023 s on 16 vCPUs (AMD EPYC).", "r²SCAN+rVV10 potentials and edges of a bulk crystal in our DFT code, 2 runs (4 to 12 atoms): 4 to 9 s each on 16 vCPUs (AMD EPYC, Intel Xeon).", "HSE06 band edges of a bulk crystal in our DFT code, 2 runs (4 to 12 atoms): 6 to 13 s each on 16 vCPUs (AMD EPYC).", "r²SCAN+rVV10 relaxation of a slab in our DFT code, 6 runs (112 to 256 atoms): 126 to 3,524 s each on 16 vCPUs (AMD EPYC, Intel Xeon).", "r²SCAN+rVV10 single point of a slab in our DFT code, 5 runs (112 to 256 atoms): 36 to 338 s each on 16 vCPUs (AMD EPYC, Intel Xeon)."]}